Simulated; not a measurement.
{"series": "Ordered monolayers: R–COOH → RCOO* + ½ H₂; bare RuAl(110); 5.32 molecules per nm²", "what_changes": "the tail", "about": "These values are gathered from the members' own records, and the series may have further members that aren't given here. A pair of members is compared in the methods that have both. The methods disagree on it if two put it in opposite orders, each by more than any stated margin, and it's otherwise too close to tell if one is within that margin. Signs are counted likewise. A percentage is null where the mean size is within the margin. Agreement between methods doesn't show that they're right.", "quantities": [{"quantity": "the energy of the equation, per molecule, in eV", "methods_and_checks": ["Plane-wave PAW DFT in VASP 6.6.1, at 0 K with no vibrations. rev-vdW-DF2 relaxed the structures, and r²SCAN+rVV10, optB88-vdW and BEEF-vdW are single points on those. These calculations missed our marks against measured monolayers, as their changes of work function are off by 69 to 87%, mostly too negative, and their energies are unchecked. A second, harder search of 55 random layers found a packing over 0.1 eV lower for 3 of them, by up to 0.3 eV (16%). It moved their changes of work function, which depend strongly on the packing, by about 0.14 eV (12%) on average, and by up to 1.6 eV."], "members": [{"member": "R = ethyl", "rev-vdW-DF2": -1.48, "r²SCAN+rVV10": -1.54, "optB88-vdW": -1.68, "BEEF-vdW": -1.15}, {"member": "R = butyl", "rev-vdW-DF2": -1.61, "r²SCAN+rVV10": -1.69, "optB88-vdW": -1.85, "BEEF-vdW": -1.2}, {"member": "R = octyl", "rev-vdW-DF2": -1.96, "r²SCAN+rVV10": -2.06, "optB88-vdW": -2.35, "BEEF-vdW": -1.39}, {"member": "R = 11-aminoundecyl", "rev-vdW-DF2": -2.36, "r²SCAN+rVV10": -2.44, "optB88-vdW": -2.89, "BEEF-vdW": -1.77}, {"member": "R = 11-hydroxyundecyl", "rev-vdW-DF2": -2.46, "r²SCAN+rVV10": -2.5, "optB88-vdW": -2.98, "BEEF-vdW": -1.93}, {"member": "R = undec-10-enyl", "rev-vdW-DF2": -2.21, "r²SCAN+rVV10": -2.29, "optB88-vdW": -2.71, "BEEF-vdW": -1.68}, {"member": "R = undecyl", "rev-vdW-DF2": -2.21, "r²SCAN+rVV10": -2.3, "optB88-vdW": -2.72, "BEEF-vdW": -1.67}, {"member": "R = dodecyl", "rev-vdW-DF2": -2.3, "r²SCAN+rVV10": -2.41, "optB88-vdW": -2.82, "BEEF-vdW": -1.58}, {"member": "R = octadecyl", "rev-vdW-DF2": -2.83, "r²SCAN+rVV10": -2.93, "optB88-vdW": -3.6, "BEEF-vdW": -2.1}], "agreement": {"margin": 0.1, "all methods": {"on_each_member's_sign": {"agree": 9, "disagree": 0}, "on_each_pair's_order": {"agree": 27, "disagree": 0, "too_close_to_tell": 9}}, "r²SCAN+rVV10 against rev-vdW-DF2": {"on_each_member's_sign": {"agree": 9, "disagree": 0}, "on_each_pair's_order": {"agree": 30, "disagree": 0, "too_close_to_tell": 6}, "mean_difference": -0.0822, "mean_absolute_difference_as_percent_of_the_mean_size": 3.8, "mean_absolute_difference_in_changes_between_members_as_percent_of_their_mean_size": 5.1}, "optB88-vdW against rev-vdW-DF2": {"on_each_member's_sign": {"agree": 9, "disagree": 0}, "on_each_pair's_order": {"agree": 31, "disagree": 0, "too_close_to_tell": 5}, "mean_difference": -0.464, "mean_absolute_difference_as_percent_of_the_mean_size": 21.5, "mean_absolute_difference_in_changes_between_members_as_percent_of_their_mean_size": 38.8}, "BEEF-vdW against rev-vdW-DF2": {"on_each_member's_sign": {"agree": 9, "disagree": 0}, "on_each_pair's_order": {"agree": 28, "disagree": 0, "too_close_to_tell": 8}, "mean_difference": 0.55, "mean_absolute_difference_as_percent_of_the_mean_size": 25.5, "mean_absolute_difference_in_changes_between_members_as_percent_of_their_mean_size": 30.4}}}, {"quantity": "the change of work function, in eV", "methods_and_checks": ["Plane-wave PAW DFT in VASP 6.6.1, at 0 K with no vibrations. rev-vdW-DF2 relaxed the structures, and r²SCAN+rVV10, optB88-vdW and BEEF-vdW are single points on those. These calculations missed our marks against measured monolayers, as their changes of work function are off by 69 to 87%, mostly too negative, and their energies are unchecked. A second, harder search of 55 random layers found a packing over 0.1 eV lower for 3 of them, by up to 0.3 eV (16%). It moved their changes of work function, which depend strongly on the packing, by about 0.14 eV (12%) on average, and by up to 1.6 eV."], "members": [{"member": "R = ethyl", "rev-vdW-DF2": -1.49, "r²SCAN+rVV10": -1.55, "optB88-vdW": -1.45, "BEEF-vdW": -1.38}, {"member": "R = butyl", "rev-vdW-DF2": -1.43, "r²SCAN+rVV10": -1.44, "optB88-vdW": -1.37, "BEEF-vdW": -1.28}, {"member": "R = octyl", "rev-vdW-DF2": -1.43, "r²SCAN+rVV10": -1.43, "optB88-vdW": -1.36, "BEEF-vdW": -1.28}, {"member": "R = 11-aminoundecyl", "rev-vdW-DF2": -1.93, "r²SCAN+rVV10": -1.99, "optB88-vdW": -1.87, "BEEF-vdW": -1.78}, {"member": "R = 11-hydroxyundecyl", "rev-vdW-DF2": -0.79, "r²SCAN+rVV10": -0.85, "optB88-vdW": -0.74, "BEEF-vdW": -0.66}, {"member": "R = undec-10-enyl", "rev-vdW-DF2": -1.2, "r²SCAN+rVV10": -1.23, "optB88-vdW": -1.15, "BEEF-vdW": -1.06}, {"member": "R = undecyl", "rev-vdW-DF2": -1.53, "r²SCAN+rVV10": -1.58, "optB88-vdW": -1.49, "BEEF-vdW": -1.4}, {"member": "R = dodecyl", "rev-vdW-DF2": -1.43, "r²SCAN+rVV10": -1.44, "optB88-vdW": -1.38, "BEEF-vdW": -1.29}, {"member": "R = octadecyl", "rev-vdW-DF2": -1.6, "r²SCAN+rVV10": -1.65, "optB88-vdW": -1.55, "BEEF-vdW": -1.47}], "agreement": {"margin": 0.3, "all methods": {"on_each_member's_sign": {"agree": 9, "disagree": 0}, "on_each_pair's_order": {"agree": 17, "disagree": 0, "too_close_to_tell": 19}}, "r²SCAN+rVV10 against rev-vdW-DF2": {"on_each_member's_sign": {"agree": 9, "disagree": 0}, "on_each_pair's_order": {"agree": 17, "disagree": 0, "too_close_to_tell": 19}, "mean_difference": -0.0367, "mean_absolute_difference_as_percent_of_the_mean_size": 2.6, "mean_absolute_difference_in_changes_between_members_as_percent_of_their_mean_size": 8.5}, "optB88-vdW against rev-vdW-DF2": {"on_each_member's_sign": {"agree": 9, "disagree": 0}, "on_each_pair's_order": {"agree": 17, "disagree": 0, "too_close_to_tell": 19}, "mean_difference": 0.0522, "mean_absolute_difference_as_percent_of_the_mean_size": 3.7, "mean_absolute_difference_in_changes_between_members_as_percent_of_their_mean_size": 3.3}, "BEEF-vdW against rev-vdW-DF2": {"on_each_member's_sign": {"agree": 9, "disagree": 0}, "on_each_pair's_order": {"agree": 17, "disagree": 0, "too_close_to_tell": 19}, "mean_difference": 0.137, "mean_absolute_difference_as_percent_of_the_mean_size": 9.6, "mean_absolute_difference_in_changes_between_members_as_percent_of_their_mean_size": 4.5}}}]}